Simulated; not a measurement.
{"property": "nucleation of a metal on a surface: a small cluster, flat against heaped", "metal": "Mo", "atoms": 4, "substrate": "monolayer MoSe₂", "series": ["Mo clusters on monolayer MoSe₂, by the number of atoms", "Clusters of 4 atoms on monolayer MoSe₂, by the metal", "Clusters of 4 Mo atoms, by the substrate"], "slab": "It's one free-standing layer. Its cell has 48 atoms.", "method": "Plane-wave PAW DFT, with a dipole correction, a 2×2 k-mesh and 0.03 eV of Gaussian smearing, from which the energies are extrapolated to none. r²SCAN+rVV10 (cutoff 450 eV) chose the structures. PBEsol (420 eV) and rev-vdW-DF2 (420 eV) relaxed those again wherever they give a value, with no wider search. Each of these has its own lattice constant. HSE06+D3(BJ) (420 eV) gives single points on r²SCAN+rVV10's structures. In the DFT code each final energy had a search for lower electronic states with collinear spins, which doesn't try every magnetic order. There is no spin–orbit, zero-point or thermal term, and no vibrations were calculated. The free atom is in each method's lowest state, which needn't be the real atom's.", "search": "The learned potentials PET-MAD-S v1.6.0 and PET-OMat-S v1.0.0 (with D3) and a third one relaxed 450 random, grown and altered starts, and any that split or came within 4.3 Å of its periodic image was dropped. r²SCAN+rVV10 at 450 eV on a 1×1 k-mesh shifted off Γ began to relax 18 of their low structures, and went on with 9, of which 5 had the full settings. A potential also chose some of the relaxations' steps, but every structure here ends on DFT's own forces (at most 0.06 eV/Å, or 0.08 in the other relaxed methods). In PBEsol and rev-vdW-DF2 the lone adatom is a lower one, at another site or spin than the one that is printed, from a separate search for its diffusion in the same cell. The clusters had no such search, so that is left out of the agreement on the binding's sign.", "definitions": "A cluster is heaped if an atom sits on top of others, or stands over 1.2 Å above one and clearly further from the slab, so an upright one counts. Any other is called flat, and can be tilted, puckered or even three-dimensional. Either may be a saddle. One under which a bond of the slab has parted counts apart, as reacted. Reactions, alloying and defects weren't searched for. But for their difference, the energies are of the lower of flat and heaped, and a positive binding is a gain.", "known_errors": "This method missed our own marks against measurements. In r²SCAN+rVV10, dimers' binding on metals had a median error of 47% (0.09 eV; always guessing the measured median gives 34%), too strong in 6 of 14, with the right sign in 10 of 11 changes over 0.1 eV. Lone atoms' binding, nearly all on metals, had a median error of 26% (0.53 eV; always guessing the measured median gives 15%), too strong in 21 of 26, with the right sign in 48 of 62 changes over 0.1 eV. Whether the flat cluster of six is the lower gave the observed wetting in 50 of 59 pairs, and wrongly said 'wets' in 9 and 'does not wet' in 0, while guessing that metals alone are wetted gets 50. No nitride, silica or passivated face was among these. A search of twice the effort from another seed, on 25 random pairs of this sort, ended over 0.1 eV lower for 8 of 129 structures and as much higher for 1 (by at most 1.2 eV, or 11% of that one's binding against free atoms). It found 6 forms that the first hadn't, and missed 3. With a denser mesh (and a metal one layer thicker) or a wider sheet, the binding per atom of 12 clusters of four against free atoms moved by at most 0.09 eV (2%). Heaped less flat moved by at most 0.11 eV (10% of its mean size), but for one case whose new search missed the lowest heap, by 2.0 eV.", "doubts": ["Some of these results are doubtful; see the notes after them."], "energies_eV": {"heaped less flat, for the whole cluster (positive if flat is lower)": {"r²SCAN+rVV10": -0.48, "PBEsol": -0.86, "rev-vdW-DF2": -0.62, "HSE06+D3(BJ)": -0.17}, "binding per atom, against lone adatoms": {"r²SCAN+rVV10": 1.76, "PBEsol": 2.5, "rev-vdW-DF2": 2.46, "HSE06+D3(BJ)": 1.44}, "binding of the last atom, against a lone adatom": {"r²SCAN+rVV10": 2.95, "PBEsol": 3.87, "rev-vdW-DF2": 3.74}, "energy per atom over the bulk metal": {"r²SCAN+rVV10": 3.26, "PBEsol": 3.17, "rev-vdW-DF2": 3.08}, "binding per atom, against free atoms": {"r²SCAN+rVV10": 2.73, "PBEsol": 3.95, "rev-vdW-DF2": 3.68, "HSE06+D3(BJ)": 2.7}, "binding against two clusters, of 2 and 2 atoms": {"r²SCAN+rVV10": 3.08, "PBEsol": 3.82, "rev-vdW-DF2": 3.22, "HSE06+D3(BJ)": 2.34}}, "agreement_on_the_sign": {"heaped less flat, for the whole cluster (positive if flat is lower)": "all 4 methods agree", "binding per atom, against lone adatoms": "all 2 methods agree"}, "reacted_over_the_lowest_intact_in_r²SCAN+rVV10_eV": -3.49, "structures_in_r²SCAN+rVV10": {"surface_cell_ang": [[13.22, 0.0], [6.61, 11.44]], "flat": {"shape": "planar", "raised_atoms": 0, "distances_between_neighbours_ang": [2.26, 2.27, 2.27, 2.27, 2.67], "each_atom's_nearest_in_the_slab_ang": ["Se 2.56", "Se 2.66", "Se 2.69", "Se 2.56"], "heights_over_the_clean_slab's_highest_atom_but_H_ang": [2.5, 2.52, 2.53, 2.5], "largest_move_of_a_slab_atom_but_H_ang": 0.06, "bader_charge_e": 0.88, "atoms'_Hirshfeld_moments_muB": [0.8, -0.9, -0.8, 0.9], "moment_of_the_cell_muB": 0.0, "highest_filled_and_lowest_empty_level_on_the_mesh_from_the_vacuum_eV": [-4.06, -3.81], "binding_within_the_cluster_lifted_off_and_frozen_eV": 7.44, "binding_of_that_frozen_cluster_to_the_slab_eV": 3.0, "distance_to_its_periodic_image_ang": 10.2, "atoms_from_its_middle_ang": ["Mo -0.65 -1.17 -0.01", "Mo -1.60 0.90 0.01", "Mo 1.59 -0.90 0.02", "Mo 0.66 1.16 -0.01"], "nearest_slab_atoms_ang": ["Se -0.81 -1.49 -2.55", "Se 0.88 1.45 -2.55", "Se -2.42 1.41 -2.46", "Se 2.50 -1.44 -2.45"]}, "heaped": {"shape": "three-dimensional", "raised_atoms": 2, "distances_between_neighbours_ang": [2.2, 2.44, 2.44, 2.46, 2.46, 2.84], "each_atom's_nearest_in_the_slab_ang": ["Se 3.45", "Se 3.36", "Se 2.41, Se 2.49, Se 2.62", "Se 2.41, Se 2.49, Se 2.62"], "heights_over_the_clean_slab's_highest_atom_but_H_ang": [3.45, 2.9, 1.57, 1.57], "largest_move_of_a_slab_atom_but_H_ang": 0.23, "bader_charge_e": 1.22, "atoms'_Hirshfeld_moments_muB": [0.0, 0.0, 0.0, 0.0], "moment_of_the_cell_muB": 0.0, "highest_filled_and_lowest_empty_level_on_the_mesh_from_the_vacuum_eV": [-3.96, -3.57], "binding_within_the_cluster_lifted_off_and_frozen_eV": 6.4, "binding_of_that_frozen_cluster_to_the_slab_eV": 4.52, "distance_to_its_periodic_image_ang": 10.4, "atoms_from_its_middle_ang": ["Mo -0.73 -0.42 1.08", "Mo 1.11 0.64 0.53", "Mo 0.52 -1.34 -0.80", "Mo -0.90 1.12 -0.80"], "nearest_slab_atoms_ang": ["Se -1.25 -0.72 -2.32", "Se 0.64 2.31 -2.35", "Se 2.32 -0.60 -2.35", "Se -2.73 2.28 -2.28", "Se 0.61 -3.51 -2.28", "Mo -1.06 1.34 -4.01", "Mo 0.63 -1.58 -4.01"]}, "reacted": {"shape": "three-dimensional", "distances_between_neighbours_ang": [2.16, 2.3, 2.4, 2.4, 2.99, 3.15], "each_atom's_nearest_in_the_slab_ang": ["Se 2.55, Se 2.57, Se 2.67", "Se 2.56, Se 2.59", "Mo 2.66, Se 2.84, Mo 2.87, Se 2.89, Mo 2.90", "Se 2.63, Se 2.70"], "heights_over_the_clean_slab's_highest_atom_but_H_ang": [1.53, 2.09, 0.24, 2.09], "slab_bonds_parted": {"Mo–Se": 3}, "largest_move_of_a_slab_atom_but_H_ang": 3.83, "bader_charge_e": 1.93, "atoms'_Hirshfeld_moments_muB": [0.0, 0.0, 0.0, 0.0], "moment_of_the_cell_muB": 0.0, "highest_filled_and_lowest_empty_level_on_the_mesh_from_the_vacuum_eV": [-4.55, -3.91], "distance_to_its_periodic_image_ang": 10.4, "atoms_from_its_middle_ang": ["Mo -1.61 -0.34 0.05", "Mo 0.52 -1.30 0.60", "Mo -0.21 0.93 -1.25", "Mo 1.30 0.71 0.60"], "nearest_slab_atoms_ang": ["Se -0.63 0.25 2.33", "Se 1.32 -2.31 -1.62", "Se -1.97 -2.34 -1.53", "Mo -0.32 2.46 -3.42", "Se -3.60 0.51 -1.51", "Se 2.90 0.54 -1.57", "Se 1.31 3.30 -1.62", "Mo 1.31 -0.40 -3.28", "Se -1.90 3.25 -1.58", "Mo -1.91 -0.40 -3.19"]}}, "states_in_HSE06+D3(BJ)": {"flat": {"moment_of_the_cell_muB": 0.0, "highest_filled_and_lowest_empty_level_on_the_mesh_from_the_vacuum_eV": [-3.99, -3.56]}, "heaped": {"moment_of_the_cell_muB": 0.0, "highest_filled_and_lowest_empty_level_on_the_mesh_from_the_vacuum_eV": [-4.04, -3.31]}, "clean slab": {"band_edges_from_the_vacuum_on_a_3x3_mesh_through_Gamma_eV": [-5.72, -3.81]}, "D3's_part_of_heaped_less_flat_which_can_jump_with_coordination_eV": 0.23}, "lone_adatom": {"binding_against_the_free_atom_eV": {"r²SCAN+rVV10": 0.97, "PBEsol": 1.45, "rev-vdW-DF2": 1.22, "HSE06+D3(BJ)": 1.25}, "in_r²SCAN+rVV10": {"each_atom's_nearest_in_the_slab_ang": ["Se 2.71, Se 2.71, Se 2.71"], "heights_over_the_clean_slab's_highest_atom_but_H_ang": [1.91], "largest_move_of_a_slab_atom_but_H_ang": 0.06, "bader_charge_e": 0.48, "atoms'_Hirshfeld_moments_muB": [4.7], "moment_of_the_cell_muB": 6.0, "highest_filled_and_lowest_empty_level_on_the_mesh_from_the_vacuum_eV": [-4.32, -3.79]}}, "free_atom's_unpaired_electrons": {"r²SCAN+rVV10": 6.0, "PBEsol": 6.0, "rev-vdW-DF2": 6.0, "HSE06+D3(BJ)": 6.0}, "bulk_metal_cohesive_energy_eV": {"r²SCAN+rVV10": 5.99, "PBEsol": 7.12, "rev-vdW-DF2": 6.76}, "clean_slab_in_r²SCAN+rVV10": {"band_edges_from_the_vacuum_on_a_3x3_mesh_through_Gamma_eV": [-5.58, -4.01]}, "other_runs": "Those of the lone adatom, the clean slab and the other references are in this pair's record of two atoms, and each smaller cluster's in its own.", "notes_on_the_results": {"doubts": ["With 2, 3 and 4 Mo a reacted structure lies lower in r²SCAN+rVV10, so the intact ones that the energies use are only metastable.", "The program questioned the state or energy of the heaped cluster in HSE06+D3(BJ) (dispersion_reference_change)."]}, "run_times": ["relaxations with a learned potential, and not DFT, 5 runs (52 atoms): 1 to 17 s each on one shared H100.", "search for a cluster's structures on the learned potential PET-MAD-S v1.6.0 (52 atoms): 191 s on 8 vCPUs (Intel Xeon).", "search for a cluster's structures on the learned potential PET-OMat-S v1.0.0 (52 atoms): 380 s on 8 vCPUs (AMD EPYC).", "r²SCAN+rVV10 points of a first look at a cluster, in the DFT code, 11 runs (52 atoms): 208 to 549 s each on 8 vCPUs (AMD EPYC, AMD EPYC 9755, Intel Xeon).", "r²SCAN+rVV10 points of a first look at a cluster (first steps chosen on PET-MAD-S v1.6.0, corrected to them), in the DFT code, 4 runs (52 atoms): 314 to 620 s each on 8 vCPUs (AMD EPYC, AMD EPYC 9755, Intel Xeon).", "r²SCAN+rVV10 points of a first look at a cluster (first steps chosen on PET-OMat-S v1.0.0, corrected to them), in the DFT code, 3 runs (52 atoms): 449 to 946 s each on 8 vCPUs (AMD EPYC 9755, Intel Xeon).", "r²SCAN+rVV10 points that relax a cluster, in the DFT code, 5 runs (52 atoms): 116 to 320 s each on 8 vCPUs (AMD EPYC 9755).", "r²SCAN+rVV10 points that relax a cluster (first steps chosen on PET-MAD-S v1.6.0, corrected to them), in the DFT code, 2 runs (52 atoms): 312 to 486 s each on 8 vCPUs (AMD EPYC 9755).", "r²SCAN+rVV10 points that relax a cluster (first steps chosen on PET-OMat-S v1.0.0, corrected to them), in the DFT code, 2 runs (52 atoms): 276 to 624 s each on 8 vCPUs (AMD EPYC 9755).", "r²SCAN+rVV10 points that relax a cluster, with the search for lower states, in the DFT code, 2 runs (52 atoms): 550 to 2,095 s each on 16 vCPUs (Intel Xeon 6975P-C).", "r²SCAN+rVV10 points that relax a cluster, with the search for lower states (first steps chosen on PET-MAD-S v1.6.0, corrected to them), in the DFT code, 2 runs (52 atoms): 435 to 1,099 s each on 16 vCPUs (AMD EPYC, AMD EPYC 9755).", "r²SCAN+rVV10 points that relax a cluster, with the search for lower states (first steps chosen on PET-OMat-S v1.0.0, corrected to them), in the DFT code (52 atoms): 655 s on 16 vCPUs (Intel Xeon 6975P-C).", "PBEsol points that relax a cluster, with the search for lower states, in the DFT code, 2 runs (52 atoms): 257 to 335 s each on 16 vCPUs (AMD EPYC, Intel Xeon).", "rev-vdW-DF2 points that relax a cluster, with the search for lower states, in the DFT code, 2 runs (52 atoms): 285 to 367 s each on 16 vCPUs (AMD EPYC).", "HSE06+D3(BJ) single point of a cluster on its slab, with the search for lower states, in the DFT code, 2 runs (52 atoms): 117 to 141 s each on one H100.", "r²SCAN+rVV10 single points of a cluster lifted off its slab, with the search for lower states, in the DFT code, 2 runs (4 atoms): 256 to 383 s each on 8 vCPUs (AMD EPYC)."]}